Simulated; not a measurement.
{"formula": "ZrNi4Zn3", "space_group": "Pmma", "property": "plasma frequency and Fermi velocity", "method": {"name": "r²SCAN", "program": "The DFT code and BoltzTraP2 26.3.1", "known_error": "In our tests on 28 metals, its plasma frequencies missed the measured ones by 13% in the median and were mostly too high, most of all in the magnets Fe and FeSn, at 1.7 and 2.6 times the measured."}, "notes": ["BoltzTraP2 interpolated the bands from 448 irreducible k-points. The sums over the Fermi surface are at 300 K, without spin–orbit coupling. The plasma frequency is Drude's, unscreened. All electrons are taken to have one mean free path λ, which isn't calculated. Correlations that make electrons heavier are left out."], "structure": {"cell": {"a": 8.425, "b": 5.568, "c": 4.35}, "sites": [["Zr", "2a", 0, 0, 0], ["Ni", "4h", 0, 0.2671, 0.5], ["Ni", "4k", 0.25, 0.2742, 0.1013], ["Zn", "2b", 0, 0.5, 0], ["Zn", "2e", 0.25, 0, 0.5508], ["Zn", "2f", 0.25, 0.5, 0.5979]], "relaxed_in": "r²SCAN", "starting_structure": "a guess, made by putting other elements into a known structure and scaling its cell"}, "values": {"plasma_frequency_eV": 3.34, "rms_fermi_velocity_1e5_m_per_s": 4.05, "resistivity_times_mean_free_path_1e-16_ohm_m2": 19.5, "lowest_plasma_frequency_eV": 2.04, "highest_plasma_frequency_eV": 3.84, "resistivity_times_mean_free_path_along_best_axis_1e-16_ohm_m2": 15.3, "resistivity_times_mean_free_path_along_worst_axis_1e-16_ohm_m2": 42.1}, "ground_state": {"method": "r²SCAN", "program": "dft", "energy_above_hull_meV_per_atom": 51, "magnetic_order": "none"}, "notes_on_the_results": {"notes": ["The plasma frequency is 3.84 eV along a, 3.81 along c and 2.04 along b, with a root mean square of 3.34. On their own k-mesh, these sums have 0.33 states per eV and atom at the Fermi level.", "The resistivity times λ is 15.3 × 10⁻¹⁶ Ω m² along c, 15.4 along a and 42.1 along b, with a harmonic mean of 19.5."]}, "run_times": {"this_property": ["r²SCAN single point with band energies, 5 runs (16 atoms, 240 k-points): from 9 s (bands at 72 k-points) to 55 s (bands at 320 k-points) on 16 vCPUs, summing to 2.8 min.", "BoltzTraP2, band interpolation and Boltzmann transport, 3 runs (16 atoms, 8 bands): from 3 s (72 irreducible k-points) to 4 s (448 irreducible k-points) on 4 vCPUs (AMD EPYC), summing to 10 s.", "Together these used 45 vCPU-minutes."]}}